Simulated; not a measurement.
{"property": "wetting of a surface by a metal: the energies of its first pseudomorphic layers", "metal": "Ti", "substrate": "Ru(0001)", "series": ["Whole layers on Ru(0001), by the metal", "Whole layers of Ti, by the substrate"], "slab": "The slab was cut from the bulk crystal, and its lowest 2 atoms are held. Its cell has 8 atoms.", "method": "Plane-wave PAW DFT, with a dipole correction, a 18×18 k-mesh and 0.15 eV of Gaussian smearing, from which the energies are extrapolated to none. r²SCAN+rVV10 (cutoff 450 eV) chose the structures. PBEsol (420 eV), rev-vdW-DF2 (420 eV) and RPBE (420 eV) relaxed those again wherever they give a value, with no wider search. Each of these has its own lattice constant, with r²SCAN+rVV10's c/a. In the DFT code each final energy had a search for lower electronic states with collinear spins, which doesn't try every magnetic order. There is no spin–orbit, zero-point or thermal term, and no vibrations were calculated. The free atom is in each method's lowest state, which needn't be the real atom's.", "search": "Each layer has one atom in the face's smallest cell. It was relaxed from each deep hollow of the best stack so far. Each method then relaxed the best again from a shifted start with no symmetry, while the other places may be saddles. The buried layer began as the first, with its atom and the substrate's top one swapped. The face's smallest cell allows nothing with a longer period, such as a slightly denser or looser layer, a dislocation, a ripple, or an alloy or antiferromagnetic order within a layer, any of which could lie lower. The clean face is unreconstructed too, which favours wetting where the real one reconstructs.", "definitions": "A layer's energy is the best stack's with it less the best without it, for each atom, over the unstrained bulk metal. If the first is negative, a whole layer is lower than large islands on this bare surface, so the metal wets it in equilibrium. If it's positive, this pseudomorphic layer alone doesn't wet.", "known_errors": "This method missed our own mark against measurements. In r²SCAN+rVV10 the first layer's sign gave the observed growth in 29 of 35 pairs, and wrongly said 'wets' in 1 and 'does not wet' in 5, while guessing that metals alone are wetted gets 29. Most of the latter misses are cobalt's. Real growth needn't be in equilibrium, and no nitride or carbide was among those pairs. On twelve of their own faces, metals' layers, which should be zero, were within 0.04 eV of it (about 1% of their cohesive energies). The smallest cell can hold a layer that isn't stable. Growing a stack layer by layer can miss a lower one. ", "layers'_energies_over_the_bulk_metal_eV": {"layer 1": {"r²SCAN+rVV10": -0.32, "PBEsol": -0.33, "rev-vdW-DF2": -0.33, "RPBE": -0.21}, "layer 2": {"r²SCAN+rVV10": 0.13, "PBEsol": 0.08, "rev-vdW-DF2": 0.07, "RPBE": 0.13}, "layer 3": {"r²SCAN+rVV10": 0.21, "PBEsol": 0.16, "rev-vdW-DF2": 0.16, "RPBE": 0.19}}, "agreement_on_the_sign": {"layer 1": "all 4 methods agree", "layer 2": "all 4 methods agree", "layer 3": "all 4 methods agree"}, "first_layer's_change_of_the_surface_energy_J_per_m2": {"r²SCAN+rVV10": -0.82, "PBEsol": -0.83, "rev-vdW-DF2": -0.84, "RPBE": -0.52}, "first_layer's_binding_against_free_atoms_eV": {"r²SCAN+rVV10": 5.2, "PBEsol": 6.15, "rev-vdW-DF2": 5.72, "RPBE": 5.02}, "first_layer_buried_under_the_substrate's_top_layer_over_lying_on_it_eV": {"r²SCAN+rVV10": -0.4, "PBEsol": -0.32, "rev-vdW-DF2": -0.37, "RPBE": -0.43}, "free_atom's_unpaired_electrons": {"r²SCAN+rVV10": 4.0, "PBEsol": 4.0, "rev-vdW-DF2": 3.5, "RPBE": 3.7}, "bulk_metal_cohesive_energy_eV": {"r²SCAN+rVV10": 4.87, "PBEsol": 5.82, "rev-vdW-DF2": 5.38, "RPBE": 4.81}, "in_r²SCAN+rVV10": {"surface_cell_ang": [[2.697, 0.0], [1.348, 2.335]], "bulk_metal": "hcp, with a = 2.928 Å and c = 4.625 Å", "principal_strains_of_the_layers_percent": {"against its own hcp (0001)": [-7.9, -7.9]}, "clean_slab": {"work_function_eV": 5.11}, "with 1 layer": {"neighbours_beneath_from_the_first_layer_up": ["1 Ru at 2.57 Å and 1 Ru at 2.58 Å"], "top_layer's_other_places_over_this_one_eV": {"3 Ru at 2.76 Å": 0.1}, "bader_charges_from_the_first_layer_up_e": [0.46], "Hirshfeld_moments_from_the_first_layer_up_muB": [0.92], "top_layer's_d_band_centre_within_-10_to_8_eV_of_the_Fermi_level_eV": 1.23, "work_function_eV": 4.41, "atoms_ang": ["Ru 0.000 0.000 2.000", "Ru 2.697 1.557 4.127", "Ru 0.001 0.001 6.242", "Ru 2.696 1.556 8.379", "Ru -0.003 -0.001 10.510", "Ru 2.693 1.555 12.641", "Ru -0.011 -0.006 14.747", "Ru 2.697 1.558 16.888", "Ti 4.644 2.693 19.076"]}, "with 2 layers": {"neighbours_beneath_from_the_first_layer_up": ["2 Ru at 2.60 Å", "2 Ti at 2.83 Å and 1 Ti at 2.87 Å"], "top_layer's_other_places_over_this_one_eV": {"2 Ti at 2.84 Å and 1 Ti at 2.86 Å": 0.01, "2 Ti at 2.82 Å and 1 Ti at 2.85 Å": 0.05, "3 Ti at 2.80 Å": 0.06}, "Hirshfeld_moments_from_the_first_layer_up_muB": [-0.06, 0.97], "top_layer's_d_band_centre_within_-10_to_8_eV_of_the_Fermi_level_eV": 1.36, "work_function_eV": 4.48, "atoms_ang": ["Ru 0.000 0.000 2.000", "Ru 2.697 1.557 4.127", "Ru 0.001 0.000 6.241", "Ru 2.696 1.556 8.379", "Ru -0.002 -0.001 10.509", "Ru 2.692 1.555 12.641", "Ru -0.014 -0.008 14.747", "Ru 2.683 1.550 16.880", "Ti 4.619 2.667 19.097", "Ti 6.006 3.468 21.474"]}, "with 3 layers": {"neighbours_beneath_from_the_first_layer_up": ["2 Ru at 2.60 Å", "2 Ti at 2.89 Å and 1 Ti at 2.96 Å", "2 Ti at 2.92 Å and 1 Ti at 2.95 Å, and straight above Ti at a depth of 4.94 Å"], "top_layer's_other_places_over_this_one_eV": {"3 Ti at 2.93 Å": 0.01}, "Hirshfeld_moments_from_the_first_layer_up_muB": [0.04, -0.03, 0.85], "top_layer's_d_band_centre_within_-10_to_8_eV_of_the_Fermi_level_eV": 1.34, "work_function_eV": 4.59, "atoms_ang": ["Ru 0.000 0.000 2.000", "Ru 2.697 1.557 4.127", "Ru 0.001 0.001 6.242", "Ru 2.696 1.557 8.379", "Ru -0.001 0.000 10.509", "Ru 2.693 1.555 12.642", "Ru -0.012 -0.007 14.750", "Ru 2.688 1.552 16.878", "Ti 4.621 2.668 19.101", "Ti 6.051 3.494 21.562", "Ti 8.715 5.032 24.044"]}, "with the buried layer": {"top_atoms_ang": ["Ru 2.697 1.557 12.622", "Ru 0.000 -0.003 14.748", "Ti 2.697 1.473 16.949", "Ru 4.045 1.418 18.922"]}}, "run_times": ["r²SCAN+rVV10 relaxation of a bulk metal in the DFT code, 2 runs (2 atoms): 12 s each on 8 vCPUs (AMD EPYC).", "r²SCAN+rVV10 relaxation of a clean slab (8 atoms): 75 s on 16 vCPUs (AMD EPYC).", "r²SCAN+rVV10 relaxation of whole layers, with the search for lower states, in the DFT code, 12 runs (9 to 11 atoms): 150 to 671 s each on 8 vCPUs (AMD EPYC).", "r²SCAN+rVV10 relaxation of whole layers from a shifted start, with no symmetry, in the DFT code, 4 runs (9 to 11 atoms): 67 to 193 s each on 8 vCPUs (AMD EPYC).", "PBEsol relaxation of a bulk metal in the DFT code, 2 runs (2 atoms): 8 to 9 s each on 8 vCPUs (AMD EPYC).", "PBEsol relaxation of a clean slab (8 atoms): 5 s on 16 vCPUs (AMD EPYC).", "PBEsol relaxation of whole layers, with the search for lower states, in the DFT code, 4 runs (9 to 11 atoms): 88 to 386 s each on 8 vCPUs (AMD EPYC).", "PBEsol relaxation of whole layers from a shifted start, with no symmetry, in the DFT code, 4 runs (9 to 11 atoms): 53 to 182 s each on 8 vCPUs (AMD EPYC).", "rev-vdW-DF2 relaxation of a bulk metal in the DFT code, 2 runs (2 atoms): 9 s each on 8 vCPUs (AMD EPYC).", "rev-vdW-DF2 relaxation of a clean slab (8 atoms): 6 s on 16 vCPUs (AMD EPYC).", "rev-vdW-DF2 relaxation of whole layers, with the search for lower states, in the DFT code, 4 runs (9 to 11 atoms): 94 to 320 s each on 8 vCPUs (AMD EPYC).", "rev-vdW-DF2 relaxation of whole layers from a shifted start, with no symmetry, in the DFT code, 4 runs (9 to 11 atoms): 43 to 217 s each on 8 vCPUs (AMD EPYC).", "RPBE relaxation of a bulk metal in the DFT code, 2 runs (2 atoms): 8 to 9 s each on 8 vCPUs (AMD EPYC).", "RPBE relaxation of a clean slab (8 atoms): 5 s on 16 vCPUs (AMD EPYC).", "RPBE relaxation of whole layers, with the search for lower states, in the DFT code, 4 runs (9 to 11 atoms): 56 to 294 s each on 8 vCPUs (AMD EPYC).", "RPBE relaxation of whole layers from a shifted start, with no symmetry, in the DFT code, 4 runs (9 to 11 atoms): 41 to 199 s each on 8 vCPUs (AMD EPYC).", "r²SCAN+rVV10 single point of a clean slab, with the search for lower states, in the DFT code (8 atoms): 68 s on 16 vCPUs (AMD EPYC).", "r²SCAN+rVV10 states of a free atom in the DFT code (1 atoms): 146 s on 8 vCPUs (AMD EPYC).", "PBEsol single point of a clean slab, with the search for lower states, in the DFT code (8 atoms): 31 s on 16 vCPUs (AMD EPYC).", "PBEsol states of a free atom in the DFT code (1 atoms): 24 s on 8 vCPUs (AMD EPYC).", "rev-vdW-DF2 single point of a clean slab, with the search for lower states, in the DFT code (8 atoms): 32 s on 16 vCPUs (AMD EPYC).", "rev-vdW-DF2 states of a free atom in the DFT code (1 atoms): 72 s on 8 vCPUs (AMD EPYC).", "RPBE single point of a clean slab, with the search for lower states, in the DFT code (8 atoms): 35 s on 16 vCPUs (AMD EPYC).", "RPBE states of a free atom in the DFT code (1 atoms): 65 s on 8 vCPUs (AMD EPYC)."]}